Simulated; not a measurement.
{"material": "Pm-3m YAg(110) on Pnma SrV₂O₆(101)", "family": "metals on semiconductors and insulators", "design": {"substrate": "SrV2O6", "film": "YAg", "fit": 1}, "method": "One abrupt interface between two stoichiometric slabs in vacuum, at 0 K, with the film strained to the substrate. Indices are on the axes of each space group's standard setting. Each crystal was relaxed beforehand in r²SCAN+rVV10 in VASP. The learned potential PET-MAD ranked its faces and endings, and with D3 chose the arrangement, and but for magnetic metals and some other magnets set the film's thinning and inner displacements and each slab's far face, which DFT holds as they are. r²SCAN+rVV10 in our DFT code (PAW, 480 eV, dipole correction) relaxed up to 6 Å on each side of the interface, and the same atoms of each slab alone, for up to three pairs of endings. The values are those of the pair with the highest work of separation less the cost of its two cuts, which is the potential's less what the bare slabs gain in DFT. Band edges are those of the unstrained bulk crystals in HSE06, plus any spin–orbit shift from r²SCAN in VASP, lined up by the atoms' potentials in each slab's middle, and followed to the interface along any field there.", "check_against_measurements": {"summary": "The barriers were compared with published measurements on 249 pairs, whatever face was measured and with a pair's two barriers related by its measured gap, and were 0.45 eV off for electrons and 0.53 for holes (root mean square), with the largest misses on wide gaps. Their differences between two substrates under one metal beat predicting none, though for electrons only narrowly without the gaps of over 5 eV, but those between two metals on one substrate didn't: they were 0.44 eV off against 0.38, though 70% of those measured at 0.2 eV or more had the right sign. The works were compared with those of 62 pairs, mostly from liquid drops on ceramics or glass and then raised by 28% (the median by which the solid metals' calculated surface energies exceed their liquids' measured surface tensions), and were 0.76 J/m² too high on average, most of all on nitrides, SiC and diamond, and their differences were worse than predicting none (1.04 against 0.54 J/m²). The dipole is unchecked. Where two metals' barriers were calculated to differ by 0.65 eV or more, the measured difference was typically a third of that, so a ranking of metals is the calculation's, and may not hold in real contacts. The 25 electron barriers that were calculated at 0.6 eV or less, with 1.5 eV or more for holes, were 0.5 eV too low on average. About a fifth of the library was added after this comparison: most of its magnets, ordered alloys and semimetals, every crystal of over 24 atoms, and those with Pr, Nd or a noble gas. Eleven electron barriers with those metals, seven of them Cr's, were then 0.77 eV off, or 0.43 without Cr on BN, which was 2.2 eV too low. Three more were stopped unfinished.", "properties": {"electron barrier": {"bar": "missed, with an error in a change of substrate of 0.63 eV, against a bar of 0.40 and 1.31 for predicting no change", "least_change_taken_as_resolved": "0.65 eV"}, "hole barrier": {"bar": "missed, with an error in a change of substrate of 0.80 eV, against a bar of 0.40 and 1.71 for predicting no change", "least_change_taken_as_resolved": "0.8 eV"}}, "failed": {"a barrier's change between two metals on one substrate": "an error of 0.44 eV, against a bar of 0.40 and 0.38 for predicting no change", "work of separation": "an error in a change of 1.04 J/m², against a bar of 0.45 and 0.54 for predicting no change"}}, "known_limit": "Against measurements of liquid metals on crystals with a gap, this method's works of separation did worse than predicting no change. They are those of ideal, clean faces, and can be many times the measured ones, above all on diamond, SiC and nitrides.", "warnings": ["Only those faces of SrV₂O₆ that have small cells were tried, so it may have one of lower energy.", "Nothing tests how far the two crystals would react in time, or whether this interface could be grown. Other faces, endings or oxygen contents can give very different values."], "caution": "Some of these results are doubtful; see the notes after them.", "substrate": {"formula": "SrV2O6", "space_group": "Pnma", "lattice_lengths_A": [9.663, 3.646, 12.536], "face": "(101)", "cells_in_the_ending": 1, "outer_planes_before_relaxing": "SrO, O at 0.7 Å, O at 1.0 Å, V at 1.4 Å (the cut goes through a plane of Sr₂O₂, and leaves it partly filled, with SrO)", "on_the_relaxed_bare_face": "each element's outermost atom lies at a depth of 0.0 Å for O, 0.7 Å for Sr and 1.1 Å for V", "hse06_gap_eV": 4.21, "r2scan_rvv10_gap_without_spin_orbit_coupling_eV": 2.97, "spin_orbit_coupling_included": true, "bare_ionisation_energy_eV": 7.74, "bare_electron_affinity_eV": 3.53}, "film": {"formula": "YAg", "space_group": "Pm-3m", "lattice_lengths_A": [3.61, 3.61, 3.61], "face": "(110)", "cells_in_the_ending": 1, "outer_planes_before_relaxing": "YAg, YAg at 2.6 Å", "on_the_relaxed_bare_face": "each element's outermost atom lies at a depth of 0.0 Å for Y and 0.2 Å for Ag", "note": "The lattice lengths are the unstrained crystal's, and the bare levels the strained film's.", "bare_work_function_eV": 3.37}, "fit": "3 cells of YAg(110) on 1 of SrV₂O₆(101), with [001] along [010], in 57.7 Å² and 138 atoms; the film is strained by +3.4% and +1.0% in the plane and −1.7% along its normal", "values": {"electron_barrier_eV": 0.44, "hole_barrier_eV": 3.76, "work_of_separation_J_per_m2": 2.74, "shortest_distance_across_A": 2.09, "interface_dipole_eV": -0.61}, "standard_errors": {"electron_barrier_eV": 0.2, "hole_barrier_eV": 0.2, "interface_dipole_eV": 0.2}, "definitions": {"electron_barrier_eV": "The substrate's conduction edge less the Fermi level.", "hole_barrier_eV": "The Fermi level less the substrate's valence edge.", "work_of_separation_J_per_m2": "The energy to part the interface into two relaxed slabs, with the film still strained.", "shortest_distance_across_A": "The shortest distance between an atom of the substrate and one of the film.", "interface_dipole_eV": "How far joining raises the film's levels against the substrate's, from where a common vacuum level puts them.", "standard_errors": "Rough allowances for tied endings, a field in a slab, charge in r²SCAN's bands or a semimetal's gap on the k-mesh. They aren't statistical, and leave out the method's own error."}, "search": ["the learned potential PET-MAD, with D3's dispersion, relaxed 32 placings, and has a work of separation of 2.75 J/m² for this one", "SrV₂O₆ ends, before relaxing and in one cell of its face, in SrO, O at 0.7 Å, O at 1.0 Å, V at 1.4 Å (the cut goes through a plane of Sr₂O₂, and leaves it partly filled, with SrO)", "YAg ends, before relaxing and in one cell of its face, in YAg, YAg at 2.6 Å"], "other_endings": [], "bonding": "shortest distance across 2.09 Å (Y–O, the film's atom first); contacts within 1.17 times their covalent radii and 0.7 Å of both atoms' shortest: Y–O 17.3 per nm² at 2.09–2.36 Å, Ag–Sr 3.5 per nm² at 3.36–3.47 Å", "structure": {"cell_A": [[3.646, 0.0, 0.0], [0.0, 15.828, 0.0], [0.0, 0.0, 48.0]], "symbols": "Sr O O O V O O O Sr O V V O V O O O O O O O O V O V V O Sr O O O V O O Sr O O Sr O O V O O O Sr O V V O V O O O O O O O O V O V V O Sr O O O V O O Sr O O Sr O O V O O O Sr O V V O V O O O O O O O O V O V V O Sr O O O V O O O Sr Y Ag Y Ag Y Ag Y Ag Y Ag Y Ag Y Ag Y Ag Y Ag Y Ag Y Ag Y Ag Y Ag Y Ag Y Ag", "substrate_atoms": 108, "positions_from_the_learned_potential_A": [[2.73, 3.74, 7.8], [2.74, 6.3, 7.07], [2.73, 9.0, 7.51], [2.73, 1.39, 7.76], [2.73, 7.49, 8.19], [0.91, 4.74, 8.79], [2.74, 14.71, 8.73], [0.91, 7.49, 8.79], [0.91, 10.28, 8.91], [2.73, 12.02, 8.88], [2.73, 1.05, 9.39], [2.73, 13.46, 9.76], [0.91, 0.64, 9.78], [0.92, 5.83, 10.04], [2.73, 6.33, 9.97], [2.73, 9.0, 10.28], [2.74, 2.61, 10.0], [0.91, 13.57, 10.33], [2.73, 15.83, 11.24], [0.91, 4.86, 11.38], [0.92, 10.92, 11.32], [0.91, 7.53, 11.66], [2.73, 8.15, 11.69], [2.74, 12.9, 11.76], [0.91, 0.15, 11.75], [0.91, 12.4, 11.96], [0.91, 1.62, 12.52], [2.73, 3.46, 12.67], [2.73, 6.34, 12.76], [0.91, 14.77, 12.92], [2.73, 9.21, 12.94], [0.91, 6.28, 13.32], [0.91, 12.19, 13.64], [0.91, 4.71, 13.98], [2.73, 13.78, 14.52], [0.91, 7.3, 14.58], [2.73, 0.47, 14.62], [0.91, 9.82, 14.68], [2.73, 3.05, 15.22], [2.73, 11.41, 15.56], [2.73, 1.49, 15.87], [0.91, 14.38, 16.26], [2.73, 8.83, 16.28], [0.91, 1.43, 16.43], [0.91, 4.31, 16.53], [2.73, 6.15, 16.68], [2.73, 11.17, 17.24], [2.73, 7.61, 17.43], [0.91, 10.65, 17.44], [0.91, 15.49, 17.48], [2.73, 0.24, 17.5], [2.73, 3.01, 17.9], [2.73, 12.65, 17.9], [0.91, 7.77, 17.99], [2.73, 9.92, 18.86], [0.91, 5.05, 18.95], [0.91, 14.68, 18.95], [0.91, 1.63, 19.35], [2.73, 2.21, 19.37], [2.73, 7.05, 19.41], [0.91, 10.08, 19.41], [0.91, 6.52, 19.61], [0.91, 11.55, 20.17], [2.73, 13.39, 20.32], [2.73, 0.44, 20.42], [0.91, 8.87, 20.57], [2.73, 3.31, 20.59], [0.91, 0.38, 20.98], [0.91, 6.29, 21.29], [0.91, 14.64, 21.63], [2.73, 7.88, 22.17], [0.91, 1.4, 22.23], [2.73, 10.4, 22.27], [0.91, 3.92, 22.33], [2.73, 12.98, 22.87], [2.73, 5.51, 23.21], [2.73, 11.42, 23.53], [0.91, 8.49, 23.91], [2.73, 2.93, 23.93], [0.91, 11.36, 24.09], [0.91, 14.24, 24.18], [2.76, 0.25, 24.42], [2.74, 5.29, 24.85], [2.76, 1.75, 25.11], [0.92, 4.82, 25.17], [0.9, 9.62, 25.1], [2.72, 10.23, 25.33], [2.71, 12.94, 25.86], [2.74, 6.83, 25.36], [0.94, 2.13, 25.64], [2.74, 4.18, 26.68], [0.97, 15.19, 26.51], [0.87, 8.75, 26.69], [0.86, 11.3, 27.15], [2.69, 11.66, 26.9], [2.8, 1.29, 27.15], [0.92, 4.21, 27.08], [0.99, 0.9, 27.1], [0.88, 5.56, 28.21], [2.68, 7.31, 27.61], [2.68, 9.8, 28.34], [0.98, 2.91, 28.33], [2.66, 12.51, 28.63], [0.86, 9.67, 28.41], [1.01, 0.5, 29.06], [0.84, 8.02, 29.32], [0.85, 10.65, 30.09], [0.83, 13.96, 28.52], [0.69, 0.83, 40.93], [2.51, 14.01, 40.8], [0.68, 14.01, 38.45], [2.51, 0.82, 38.52], [0.68, 0.83, 35.96], [2.51, 14.02, 35.96], [0.7, 13.99, 33.44], [2.51, 0.95, 33.4], [2.84, 1.82, 29.35], [2.54, 14.89, 31.29], [0.69, 11.38, 40.93], [2.51, 8.74, 40.8], [0.68, 8.74, 38.45], [2.51, 11.37, 38.52], [0.68, 11.38, 35.96], [2.51, 8.74, 35.96], [0.7, 8.81, 33.5], [2.51, 11.4, 33.62], [2.67, 11.56, 30.58], [2.55, 8.4, 31.23], [0.69, 6.1, 40.93], [2.51, 3.46, 40.8], [0.68, 3.46, 38.45], [2.51, 6.1, 38.52], [0.68, 6.1, 35.96], [2.51, 3.47, 35.96], [0.66, 3.49, 33.52], [2.51, 6.21, 33.26], [0.75, 6.12, 30.38], [2.48, 3.9, 31.33]], "relaxed_positions_A": [[2.73, 3.74, 7.8], [2.74, 6.3, 7.07], [2.73, 9.0, 7.51], [2.73, 1.39, 7.76], [2.73, 7.49, 8.19], [0.91, 4.74, 8.79], [2.74, 14.71, 8.73], [0.91, 7.49, 8.79], [0.91, 10.28, 8.91], [2.73, 12.02, 8.88], [2.73, 1.05, 9.39], [2.73, 13.46, 9.76], [0.91, 0.64, 9.78], [0.92, 5.83, 10.04], [2.73, 6.33, 9.97], [2.73, 9.0, 10.28], [2.74, 2.61, 10.0], [0.91, 13.57, 10.33], [2.73, 15.83, 11.24], [0.91, 4.86, 11.38], [0.92, 10.92, 11.32], [0.91, 7.53, 11.66], [2.73, 8.15, 11.69], [2.74, 12.9, 11.76], [0.91, 0.15, 11.75], [0.91, 12.4, 11.96], [0.91, 1.62, 12.52], [2.73, 3.46, 12.67], [2.73, 6.34, 12.76], [0.91, 14.77, 12.92], [2.73, 9.21, 12.94], [0.91, 6.28, 13.32], [0.91, 12.19, 13.64], [0.91, 4.71, 13.98], [2.73, 13.78, 14.52], [0.91, 7.3, 14.58], [2.73, 0.47, 14.62], [0.91, 9.82, 14.68], [2.73, 3.05, 15.22], [2.73, 11.41, 15.56], [2.73, 1.49, 15.87], [0.91, 14.38, 16.26], [2.73, 8.83, 16.28], [0.91, 1.43, 16.43], [0.91, 4.31, 16.53], [2.73, 6.15, 16.68], [2.73, 11.17, 17.24], [2.73, 7.61, 17.43], [0.91, 10.65, 17.44], [0.91, 15.49, 17.48], [2.73, 0.24, 17.5], [2.73, 3.01, 17.9], [2.73, 12.65, 17.9], [0.91, 7.77, 17.99], [2.73, 9.92, 18.86], [0.91, 5.05, 18.95], [0.91, 14.68, 18.95], [0.91, 1.63, 19.35], [2.73, 2.21, 19.37], [2.73, 7.05, 19.41], [0.91, 10.08, 19.41], [0.91, 6.52, 19.61], [0.91, 11.55, 20.17], [2.73, 13.39, 20.32], [2.73, 0.44, 20.42], [0.91, 8.87, 20.57], [2.73, 3.31, 20.59], [0.91, 0.38, 20.98], [0.91, 6.29, 21.29], [0.91, 14.64, 21.63], [2.73, 7.88, 22.17], [0.91, 1.4, 22.23], [2.73, 10.4, 22.27], [0.91, 3.92, 22.33], [2.73, 12.98, 22.87], [2.73, 5.51, 23.21], [2.73, 11.42, 23.53], [0.91, 8.49, 23.91], [2.73, 2.93, 23.93], [0.91, 11.36, 24.09], [0.91, 14.24, 24.18], [2.74, 0.25, 24.38], [2.73, 5.3, 24.86], [2.74, 1.74, 25.11], [0.91, 4.84, 25.15], [0.89, 9.61, 25.1], [2.71, 10.25, 25.32], [2.71, 12.95, 25.81], [2.73, 6.85, 25.35], [0.93, 2.11, 25.63], [2.73, 4.2, 26.65], [0.93, 15.15, 26.55], [0.87, 8.76, 26.7], [0.87, 11.31, 27.17], [2.69, 11.7, 26.88], [2.77, 1.31, 27.14], [0.91, 4.22, 27.08], [0.95, 0.88, 27.08], [0.88, 5.58, 28.22], [2.68, 7.32, 27.62], [2.68, 9.84, 28.35], [0.94, 2.95, 28.32], [2.67, 12.56, 28.64], [0.86, 9.71, 28.39], [0.96, 0.54, 29.03], [0.85, 8.05, 29.32], [0.86, 10.63, 30.1], [0.85, 13.98, 28.6], [0.73, 0.75, 40.94], [2.55, 13.94, 40.81], [0.73, 13.94, 38.45], [2.55, 0.74, 38.53], [0.73, 0.75, 35.96], [2.55, 13.94, 35.96], [0.73, 13.91, 33.43], [2.55, 0.82, 33.51], [2.79, 1.88, 29.33], [2.57, 14.9, 31.33], [0.73, 11.3, 40.94], [2.55, 8.66, 40.81], [0.73, 8.66, 38.45], [2.55, 11.3, 38.53], [0.73, 11.3, 35.96], [2.55, 8.66, 35.96], [0.75, 8.75, 33.49], [2.55, 11.34, 33.63], [2.68, 11.55, 30.57], [2.59, 8.44, 31.2], [0.73, 6.02, 40.94], [2.55, 3.38, 40.81], [0.73, 3.38, 38.45], [2.55, 6.02, 38.53], [0.73, 6.03, 35.96], [2.55, 3.39, 35.96], [0.72, 3.33, 33.47], [2.55, 6.14, 33.35], [0.79, 6.16, 30.37], [2.56, 4.0, 31.34]], "largest_force_eV_per_A": 0.042}, "notes_on_the_results": {"warnings": ["SrV₂O₆'s bare levels, and so the dipole, are those of its partly filled plane, and may be far from a real surface's. So may the line-up, where the crystals hardly bond.", "The Fermi level has reached r²SCAN's own conduction band, whose carriers hold it back, so the barriers are less sure. The edges are read just behind the relaxed atoms.", "The joined cell has rearranged, moving an atom of Sr in SrV₂O₆ by 1.4 Å and an atom of Y in YAg by 2.5 Å, and another search could end elsewhere.", "The crystals have begun to react or mix, and the values include that. These atoms have lost at least half of their shortest bonds to their own crystal, and are bonded to the other: 2 Y of YAg (from Ag to O)."]}, "run_times": ["structure search with the learned potential PET-MAD and D3 (138 atoms): 372 s on 16 vCPUs (AMD EPYC).", "r²SCAN+rVV10 potentials and edges of a bulk crystal in our DFT code (36 atoms): 26 s on 16 vCPUs (Intel Xeon).", "HSE06 band edges of a bulk crystal in our DFT code (36 atoms): 17 s on 60 vCPUs (AMD EPYC).", "r²SCAN+rVV10 relaxation of a slab in our DFT code, 2 runs (108 to 138 atoms): 192 to 808 s each on 16 vCPUs (AMD EPYC).", "r²SCAN+rVV10 single point of a slab in our DFT code, 2 runs (108 to 138 atoms): 112 to 461 s each on 16 vCPUs (AMD EPYC).", "r²SCAN+rVV10 relaxation of a slab in our DFT code (30 atoms): 172 s on 16 vCPUs (AMD EPYC).", "r²SCAN+rVV10 single point of a slab in our DFT code (30 atoms): 97 s on 16 vCPUs (AMD EPYC)."]}